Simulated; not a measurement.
{"series": "Wet etching by H₃O⁺ (hydrolysis), with 3 further water molecules: M–H with three M′H₃ groups", "what_changes": "the elements M and M′", "about": "These values are gathered from the members' own records, and the series may have further members that aren't given here. A pair of members is compared in the methods that have both. The methods disagree on it if two put it in opposite orders, each by more than any stated margin, and it's otherwise too close to tell if one is within that margin. Signs are counted likewise. A percentage is null where the mean size is within the margin. Agreement between methods doesn't show that they're right.", "quantities": [{"quantity": "the free-energy barrier at 25 °C, in kJ/mol, as the largest rise from the separate reactants, their complex or an intermediate", "methods_and_checks": ["Each cluster is a free molecule, whose name gives the bond that breaks after a dash, or as atoms 1 and 2 of its SMILES, and one step's rate isn't a film's etch rate. The functionals' values are def2-TZVPD single points by PySCF 2.15.1, in SMD water unless another continuum is named, on B3LYP-D4's structures, which a learned potential proposed, and with B3LYP-D4's vibrations. Any CCSD(T) is Psi4 1.11's DLPNO, with MP2's correction to the basis limit and ωB97M-V's solvation. The separate reactants are the cluster alone, and the etchant with its waters, each at 1 mol/L but for water, which is pure. Every method's barrier is along the path whose top is the lowest found by ωB97M-V, though it may start from a minimum beside that path, and every method's highest free energy is on that same path, which needn't be the lowest by the other methods. These calculations missed their check against measurements. ωB97M-V's barriers are 13 kJ/mol (17%) off on average for molecules in water, and order 49 of 53 clearly different pairs rightly, but its differences are about as far off as the measured ones are large. Against films' etch rates it's 27 kJ/mol (30%) off for Si, Ge and their compounds, and 44 (54%) too low for metals' oxides. It orders only 24 of 35 clear pairs of films rightly, and wrongly makes nitride faster than silica in dilute HF, and Ge slower than Si in H₂O₂.", {"for": ["Si(SiH₃)₃–H", "Si(GeH₃)₃–H"], "about": "H₃O⁺ has to stay beside the bond, and one of its own few waters attacks, so its barrier is probably higher than in a bath. "}, "Water's own path also runs in such a bath, so a barrier above water's doesn't mean that this etchant slows the step."], "members": [{"member": "Si(SiH₃)₃–H", "note": "Direct.", "PBE0-D3(BJ)": 130.6, "r²SCAN-D4": 125.3, "LC-ωPBE-D3(BJ)": 136.7, "CCSD(T)": 150.5}, {"member": "Si(GeH₃)₃–H", "note": "Direct.", "PBE0-D3(BJ)": 134.5, "r²SCAN-D4": 130.5, "LC-ωPBE-D3(BJ)": 140.1, "ωB97M-V in C-PCM": 158.6}, {"member": "Ge(SiH₃)₃–H", "note": "Direct.", "ωB97M-V": 151.1, "PBE0-D3(BJ)": 149.3, "r²SCAN-D4": 142.3, "LC-ωPBE-D3(BJ)": 156.5, "ωB97M-V in C-PCM": 152.8}, {"member": "Ge(GeH₃)₃–H", "note": "Direct.", "ωB97M-V": 143.2, "PBE0-D3(BJ)": 142.3, "r²SCAN-D4": 134.6, "LC-ωPBE-D3(BJ)": 149.6, "ωB97M-V in C-PCM": 156.3}]}, {"quantity": "the path's highest free energy above the separate reactants at 25 °C, in kJ/mol", "methods_and_checks": ["Each cluster is a free molecule, whose name gives the bond that breaks after a dash, or as atoms 1 and 2 of its SMILES, and one step's rate isn't a film's etch rate. The functionals' values are def2-TZVPD single points by PySCF 2.15.1, in SMD water unless another continuum is named, on B3LYP-D4's structures, which a learned potential proposed, and with B3LYP-D4's vibrations. Any CCSD(T) is Psi4 1.11's DLPNO, with MP2's correction to the basis limit and ωB97M-V's solvation. The separate reactants are the cluster alone, and the etchant with its waters, each at 1 mol/L but for water, which is pure. Every method's barrier is along the path whose top is the lowest found by ωB97M-V, though it may start from a minimum beside that path, and every method's highest free energy is on that same path, which needn't be the lowest by the other methods. These calculations missed their check against measurements. ωB97M-V's barriers are 13 kJ/mol (17%) off on average for molecules in water, and order 49 of 53 clearly different pairs rightly, but its differences are about as far off as the measured ones are large. Against films' etch rates it's 27 kJ/mol (30%) off for Si, Ge and their compounds, and 44 (54%) too low for metals' oxides. It orders only 24 of 35 clear pairs of films rightly, and wrongly makes nitride faster than silica in dilute HF, and Ge slower than Si in H₂O₂.", {"for": ["Si(SiH₃)₃–H", "Si(GeH₃)₃–H"], "about": "H₃O⁺ has to stay beside the bond, and one of its own few waters attacks, so its barrier is probably higher than in a bath. "}, "Water's own path also runs in such a bath, so a barrier above water's doesn't mean that this etchant slows the step."], "members": [{"member": "Si(SiH₃)₃–H", "PBE0-D3(BJ)": 130.6, "r²SCAN-D4": 125.3, "LC-ωPBE-D3(BJ)": 136.7, "CCSD(T)": 150.5}, {"member": "Si(GeH₃)₃–H", "PBE0-D3(BJ)": 134.5, "r²SCAN-D4": 130.5, "LC-ωPBE-D3(BJ)": 140.1, "ωB97M-V in C-PCM": 158.6}, {"member": "Ge(SiH₃)₃–H", "ωB97M-V": 151.1, "PBE0-D3(BJ)": 149.3, "r²SCAN-D4": 142.3, "LC-ωPBE-D3(BJ)": 156.5, "ωB97M-V in C-PCM": 152.8}, {"member": "Ge(GeH₃)₃–H", "ωB97M-V": 143.2, "PBE0-D3(BJ)": 142.3, "r²SCAN-D4": 134.6, "LC-ωPBE-D3(BJ)": 149.6, "ωB97M-V in C-PCM": 156.3}]}]}